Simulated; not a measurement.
{"series": "On surfaces of GaF₃, a metal atom takes 1 PMe₃", "what_changes": "the face or the site", "about": "These values are gathered from the members' own records, and the series may have further members that aren't given here. A pair of members is compared in the methods that have both. The methods disagree on it if two put it in opposite orders, each by more than any stated margin, and it's otherwise too close to tell if one is within that margin. Signs are counted likewise. A percentage is null where the mean size is within the margin. Agreement between methods doesn't show that they're right.", "quantities": [{"quantity": "the energy to take up the last ligand, in eV", "methods_and_checks": ["A model of a step in thermal atomic layer etching. Materials and reagents are varied systematically, so this pair needn't be a known or workable etch. Each value is the energy of its equation's right side less the left, so a large positive one is a very unfavourable step. What isn't in square brackets is a gas. Each gas is the one written molecule, though some would condense or form dimers, as those of Al and Ga do strongly. Plane-wave PAW DFT, with no zero-point terms. Learned potentials proposed the structures, r²SCAN+rVV10 converged them, and any other method is a single point on those. RPBE has no dispersion term, so can put a state that dispersion binds, as it does a large adsorbed molecule, far too high. This sort of step hasn't been checked against measurements on surfaces. With two or more ligands on the atom, one search alone can miss a far lower form. "], "members": [{"member": "GaF₃(01-12) at its fivefold site", "note": "[surface] + PMe₃ → [Ga with 1 PMe₃]. PMe₃ is trimethylphosphine.", "r²SCAN+rVV10": -2.66, "HSE06-D3(BJ)": -2.53, "rev-vdW-DF2": -2.37, "RPBE": -1.23, "ωB97M-V": -2.53}, {"member": "GaF₃(01-12) with one added GaF₃ unit", "note": "[surface] + PMe₃ → [Ga with 1 PMe₃]. PMe₃ is trimethylphosphine. By a learned potential, the surface with 1 PMe₃ on its Ga atom is metastable by about 1.5 eV.", "r²SCAN+rVV10": -2.07, "HSE06-D3(BJ)": -2.14, "rev-vdW-DF2": -2.08, "RPBE": -1.57, "ωB97M-V": -1.96}, {"member": "amorphous GaF₃", "note": "[surface] + PMe₃ → [Ga with 1 PMe₃]. PMe₃ is trimethylphosphine. Its own record lists a doubt.", "r²SCAN+rVV10": -1.92, "HSE06-D3(BJ)": -1.88, "rev-vdW-DF2": -1.77, "RPBE": -1.05, "ωB97M-V": -1.79}], "agreement": {"margin": 0.03, "all methods but RPBE": {"on_each_member's_sign": {"agree": 3, "disagree": 0}, "on_each_pair's_order": {"agree": 3, "disagree": 0}}, "all methods": {"on_each_member's_sign": {"agree": 3, "disagree": 0}, "on_each_pair's_order": {"agree": 2, "disagree": 1}}, "HSE06-D3(BJ) against r²SCAN+rVV10": {"on_each_member's_sign": {"agree": 3, "disagree": 0}, "on_each_pair's_order": {"agree": 3, "disagree": 0}, "mean_difference": 0.0333, "mean_absolute_difference_as_percent_of_the_mean_size": 3.6, "mean_absolute_difference_in_changes_between_members_as_percent_of_their_mean_size": 27.0}, "rev-vdW-DF2 against r²SCAN+rVV10": {"on_each_member's_sign": {"agree": 3, "disagree": 0}, "on_each_pair's_order": {"agree": 3, "disagree": 0}, "mean_difference": 0.143, "mean_absolute_difference_as_percent_of_the_mean_size": 6.8, "mean_absolute_difference_in_changes_between_members_as_percent_of_their_mean_size": 40.5}, "ωB97M-V against r²SCAN+rVV10": {"on_each_member's_sign": {"agree": 3, "disagree": 0}, "on_each_pair's_order": {"agree": 3, "disagree": 0}, "mean_difference": 0.123, "mean_absolute_difference_as_percent_of_the_mean_size": 5.6, "mean_absolute_difference_in_changes_between_members_as_percent_of_their_mean_size": 2.7}, "RPBE against r²SCAN+rVV10": {"on_each_member's_sign": {"agree": 3, "disagree": 0}, "on_each_pair's_order": {"agree": 2, "disagree": 1}, "mean_difference": 0.933, "mean_absolute_difference_as_percent_of_the_mean_size": 42.1, "mean_absolute_difference_in_changes_between_members_as_percent_of_their_mean_size": 125.7}}}, {"quantity": "the energy for the atom to leave with its ligands, in eV", "methods_and_checks": ["A model of a step in thermal atomic layer etching. Materials and reagents are varied systematically, so this pair needn't be a known or workable etch. Each value is the energy of its equation's right side less the left, so a large positive one is a very unfavourable step. What isn't in square brackets is a gas. Each gas is the one written molecule, though some would condense or form dimers, as those of Al and Ga do strongly. Plane-wave PAW DFT, with no zero-point terms. Learned potentials proposed the structures, r²SCAN+rVV10 converged them, and any other method is a single point on those. RPBE has no dispersion term, so can put a state that dispersion binds, as it does a large adsorbed molecule, far too high. This sort of step hasn't been checked against measurements on surfaces. With two or more ligands on the atom, one search alone can miss a far lower form. "], "members": [{"member": "GaF₃(01-12) at its fivefold site", "note": "[Ga with 1 PMe₃] → [vacancy] + GaF₃(PMe₃). In r²SCAN+rVV10 the vacancy can heal by 1.1 eV.", "r²SCAN+rVV10": 5.57, "HSE06-D3(BJ)": 4.98, "rev-vdW-DF2": 4.46, "RPBE": 2.13, "ωB97M-V": 5.38}, {"member": "GaF₃(01-12) with one added GaF₃ unit", "note": "[Ga with 1 PMe₃] → [vacancy] + GaF₃(PMe₃). By a learned potential, the surface with 1 PMe₃ on its Ga atom is metastable by about 1.5 eV.", "r²SCAN+rVV10": 3.22, "HSE06-D3(BJ)": 2.84, "rev-vdW-DF2": 2.59, "RPBE": 1.13, "ωB97M-V": 3.07}, {"member": "amorphous GaF₃", "note": "[Ga with 1 PMe₃] → [vacancy] + GaF₃(PMe₃). In r²SCAN+rVV10 the vacancy can heal by 0.1 eV. Its own record lists a doubt.", "r²SCAN+rVV10": 3.18, "HSE06-D3(BJ)": 2.87, "rev-vdW-DF2": 2.58, "RPBE": 1.35, "ωB97M-V": 3.08}], "agreement": {"margin": 0.03, "all methods but RPBE": {"on_each_member's_sign": {"agree": 3, "disagree": 0}, "on_each_pair's_order": {"agree": 2, "disagree": 0, "too_close_to_tell": 1}}, "all methods": {"on_each_member's_sign": {"agree": 3, "disagree": 0}, "on_each_pair's_order": {"agree": 2, "disagree": 1}}, "HSE06-D3(BJ) against r²SCAN+rVV10": {"on_each_member's_sign": {"agree": 3, "disagree": 0}, "on_each_pair's_order": {"agree": 2, "disagree": 0, "too_close_to_tell": 1}, "mean_difference": -0.427, "mean_absolute_difference_as_percent_of_the_mean_size": 10.7, "mean_absolute_difference_in_changes_between_members_as_percent_of_their_mean_size": 11.7}, "rev-vdW-DF2 against r²SCAN+rVV10": {"on_each_member's_sign": {"agree": 3, "disagree": 0}, "on_each_pair's_order": {"agree": 2, "disagree": 0, "too_close_to_tell": 1}, "mean_difference": -0.78, "mean_absolute_difference_as_percent_of_the_mean_size": 19.5, "mean_absolute_difference_in_changes_between_members_as_percent_of_their_mean_size": 21.3}, "ωB97M-V against r²SCAN+rVV10": {"on_each_member's_sign": {"agree": 3, "disagree": 0}, "on_each_pair's_order": {"agree": 2, "disagree": 0, "too_close_to_tell": 1}, "mean_difference": -0.147, "mean_absolute_difference_as_percent_of_the_mean_size": 3.7, "mean_absolute_difference_in_changes_between_members_as_percent_of_their_mean_size": 3.8}, "RPBE against r²SCAN+rVV10": {"on_each_member's_sign": {"agree": 3, "disagree": 0}, "on_each_pair's_order": {"agree": 2, "disagree": 1}, "mean_difference": -2.45, "mean_absolute_difference_as_percent_of_the_mean_size": 61.5, "mean_absolute_difference_in_changes_between_members_as_percent_of_their_mean_size": 67.4}}}, {"quantity": "the energy of the whole removal from this site, in eV", "methods_and_checks": ["A model of a step in thermal atomic layer etching. Materials and reagents are varied systematically, so this pair needn't be a known or workable etch. Each value is the energy of its equation's right side less the left, so a large positive one is a very unfavourable step. What isn't in square brackets is a gas. Each gas is the one written molecule, though some would condense or form dimers, as those of Al and Ga do strongly. Plane-wave PAW DFT, with no zero-point terms. Learned potentials proposed the structures, r²SCAN+rVV10 converged them, and any other method is a single point on those. RPBE has no dispersion term, so can put a state that dispersion binds, as it does a large adsorbed molecule, far too high. This sort of step hasn't been checked against measurements on surfaces. With two or more ligands on the atom, one search alone can miss a far lower form. "], "members": [{"member": "GaF₃(01-12) at its fivefold site", "note": "[surface] + PMe₃ → [vacancy] + GaF₃(PMe₃). In r²SCAN+rVV10 the vacancy can heal by 1.1 eV.", "r²SCAN+rVV10": 2.91, "HSE06-D3(BJ)": 2.44, "rev-vdW-DF2": 2.09, "RPBE": 0.9, "ωB97M-V": 2.85}, {"member": "GaF₃(01-12) with one added GaF₃ unit", "note": "[surface] + PMe₃ → [vacancy] + GaF₃(PMe₃).", "r²SCAN+rVV10": 1.15, "HSE06-D3(BJ)": 0.7, "rev-vdW-DF2": 0.51, "RPBE": -0.44, "ωB97M-V": 1.11}, {"member": "amorphous GaF₃", "note": "[surface] + PMe₃ → [vacancy] + GaF₃(PMe₃). In r²SCAN+rVV10 the vacancy can heal by 0.1 eV. Its own record lists a doubt.", "r²SCAN+rVV10": 1.26, "HSE06-D3(BJ)": 0.99, "rev-vdW-DF2": 0.81, "RPBE": 0.3, "ωB97M-V": 1.29}], "agreement": {"margin": 0.03, "all methods but RPBE": {"on_each_member's_sign": {"agree": 3, "disagree": 0}, "on_each_pair's_order": {"agree": 3, "disagree": 0}}, "all methods": {"on_each_member's_sign": {"agree": 2, "disagree": 1}, "on_each_pair's_order": {"agree": 3, "disagree": 0}}, "HSE06-D3(BJ) against r²SCAN+rVV10": {"on_each_member's_sign": {"agree": 3, "disagree": 0}, "on_each_pair's_order": {"agree": 3, "disagree": 0}, "mean_difference": -0.397, "mean_absolute_difference_as_percent_of_the_mean_size": 22.4, "mean_absolute_difference_in_changes_between_members_as_percent_of_their_mean_size": 11.4}, "rev-vdW-DF2 against r²SCAN+rVV10": {"on_each_member's_sign": {"agree": 3, "disagree": 0}, "on_each_pair's_order": {"agree": 3, "disagree": 0}, "mean_difference": -0.637, "mean_absolute_difference_as_percent_of_the_mean_size": 35.9, "mean_absolute_difference_in_changes_between_members_as_percent_of_their_mean_size": 21.0}, "ωB97M-V against r²SCAN+rVV10": {"on_each_member's_sign": {"agree": 3, "disagree": 0}, "on_each_pair's_order": {"agree": 3, "disagree": 0}, "mean_difference": -0.0233, "mean_absolute_difference_as_percent_of_the_mean_size": 2.4, "mean_absolute_difference_in_changes_between_members_as_percent_of_their_mean_size": 5.1}, "RPBE against r²SCAN+rVV10": {"on_each_member's_sign": {"agree": 2, "disagree": 1}, "on_each_pair's_order": {"agree": 3, "disagree": 0}, "mean_difference": -1.52, "mean_absolute_difference_as_percent_of_the_mean_size": 85.7, "mean_absolute_difference_in_changes_between_members_as_percent_of_their_mean_size": 59.7}}}]}